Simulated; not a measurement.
{"series": "Pairs of Mg on a site of Ga with a defect on a site of Ga in wurtzite GaN, at the charge -2", "what_changes": "the partner", "about": "These values are gathered from the members' own records, and the series may have further members that aren't given here. A pair of members is compared in the methods that have both. The methods disagree on it if two put it in opposite orders, each by more than any stated margin, and it's otherwise too close to tell if one is within that margin. Signs are counted likewise. A percentage is null where the mean size is within the margin. Agreement between methods doesn't show that they're right.", "quantities": [{"quantity": "the relaxation volume with the Fermi level tied to the valence band's edge, in Å³", "methods_and_checks": ["Plane-wave PAW DFT, from supercells' stresses, with each method on its own lattice. Against measurements, and as a share of their mean size, HSE06 missed the volumes of 12 dopants in Si, Ge, GaAs and diamond by 20% on average, the pressure shifts of 16 levels in Si, Ge, GaAs and InP by 19%, and the traceless dipoles of 6 defects in Si and diamond by 26%, with every clear sign right. Most of those levels' shifts are largely the band's own. No other host was checked, and so no oxide or nitride."], "members": [{"member": "Ca on a site of Ga", "note": "In the search this pair lay above its separated parts at every Fermi level, so it isn't bound, and would last only while they can't move.", "HSE06": 14.8, "DD-r²SCAN": 14.6, "r²SCAN": 14.3}, {"member": "Cd on a site of Ga", "note": "In the search this pair lay above its separated parts at every Fermi level, so it isn't bound, and would last only while they can't move.", "HSE06": 12.3, "DD-r²SCAN": 12.2, "r²SCAN": 11.9}, {"member": "Li on a site of Ga", "note": "In the search this pair lay above its separated parts at every Fermi level, so it isn't bound, and would last only while they can't move.", "HSE06": 5.8, "DD-r²SCAN": 5.6, "r²SCAN": 5.0}, {"member": "Mg on a site of Ga", "note": "In the search this pair lay above its separated parts at every Fermi level, so it isn't bound, and would last only while they can't move.", "HSE06": 6.8, "DD-r²SCAN": 6.7, "r²SCAN": 6.4, "HSEsol": 6.7}, {"member": "Zn on a site of Ga", "note": "In the search this pair lay above its separated parts at every Fermi level, so it isn't bound, and would last only while they can't move.", "HSE06": 5.8, "DD-r²SCAN": 5.6, "r²SCAN": 5.1}], "agreement": {"margin": 0.7, "all methods": {"on_each_member's_sign": {"agree": 5, "disagree": 0}, "on_each_pair's_order": {"agree": 9, "disagree": 0, "too_close_to_tell": 1}}, "DD-r²SCAN against HSE06": {"on_each_member's_sign": {"agree": 5, "disagree": 0}, "on_each_pair's_order": {"agree": 9, "disagree": 0, "too_close_to_tell": 1}, "mean_difference": -0.16, "mean_absolute_difference_as_percent_of_the_mean_size": 1.8, "mean_absolute_difference_in_changes_between_members_as_percent_of_their_mean_size": 1.2}, "r²SCAN against HSE06": {"on_each_member's_sign": {"agree": 5, "disagree": 0}, "on_each_pair's_order": {"agree": 9, "disagree": 0, "too_close_to_tell": 1}, "mean_difference": -0.56, "mean_absolute_difference_as_percent_of_the_mean_size": 6.2, "mean_absolute_difference_in_changes_between_members_as_percent_of_their_mean_size": 4.5}}}]}